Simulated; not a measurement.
{"material": "P-3m1 TiS₂(0001) on I4/mmm Bi₂O₂Te(112)", "family": "junctions of semiconductors and insulators", "design": {"substrate": "Bi2O2Te", "film": "TiS2", "fit": 1}, "method": "One abrupt interface between two stoichiometric slabs in vacuum, at 0 K, with the film strained to the substrate. Indices are on the axes of each space group's standard setting. Each crystal was relaxed beforehand in r²SCAN+rVV10 in VASP. The learned potential PET-MAD ranked its faces and endings, and with D3 chose the arrangement, and but for magnetic metals and some other magnets set the film's thinning and inner displacements and each slab's far face, which DFT holds as they are. r²SCAN+rVV10 in our DFT code (PAW, 480 eV, dipole correction) relaxed up to 6 Å on each side of the interface, and the same atoms of each slab alone, for up to three pairs of endings. The values are those of the pair with the highest work of separation less the cost of its two cuts, which is the potential's less what the bare slabs gain in DFT. Band edges are those of the unstrained bulk crystals in HSE06, plus any spin–orbit shift, lined up by the atoms' potentials in each slab's middle, and followed to the interface along any field there. The spin–orbit shifts of Bi₂O₂Te are HSE06's own, on that build. They're how far the whole zone's edges move, against the mean potential, when the coupling is turned on.", "check_against_measurements": {"summary": "The valence offsets were compared with published measurements on 103 pairs, whatever face was measured, and the conduction offsets on 40, many of them derived from measured gaps. They were 0.91 and 0.93 eV off (root mean square). Half of the valence offsets were within 0.38 eV, but 19 missed by over 1 eV, and the worst by 3.9 eV. Sorted afterwards, those with a face that is said to be made neutral by a partly filled plane, or with a warning of a field, did no better than predicting no change, and those with a gap of over 6 eV were about 1.2 eV off. The work and the dipole are unchecked. About a fifth of the library was added after this comparison: most of its magnets, ordered alloys and semimetals, every crystal of over 24 atoms, and those with Pr, Nd or a noble gas.", "properties": {"valence offset": {"bar": "missed, with a mean error in a change of 0.92 eV, against a bar of 0.35 and 1.76 for predicting no change", "least_change_taken_as_resolved": "0.95 eV"}, "conduction offset": {"bar": "missed, with a mean error in a change of 0.70 eV, against a bar of 0.35 and 1.42 for predicting no change", "least_change_taken_as_resolved": "0.95 eV"}}}, "known_limit": "Our DFT code often warns that a k-mesh, which is shifted off Γ, lacks the crystal's symmetry. For 107 bulk crystals with that warning, the HSE06 gaps were within 0.1 eV of VASP's. Its effect on the slabs is untested.", "warnings": ["Nothing tests how far the two crystals would react in time, or whether this interface could be grown. Other faces, endings or oxygen contents can give very different values."], "caution": "Some of these results are doubtful; see the notes after them.", "substrate": {"formula": "Bi2O2Te", "space_group": "I4/mmm", "lattice_lengths_A": [3.98, 3.98, 12.696], "face": "(112)", "cells_in_the_ending": 1, "outer_planes_before_relaxing": "Bi, O₂Te at 0.8 Å, Bi at 1.6 Å, Bi at 2.6 Å", "on_the_relaxed_bare_face": "each element's outermost atom lies at a depth of 0.0 Å for Bi, 0.3 Å for Te and 0.5 Å for O", "hse06_gap_eV": 0.1, "r2scan_rvv10_gap_without_spin_orbit_coupling_eV": 0.18, "spin_orbit_coupling_included": true, "bare_ionisation_energy_eV": 4.63, "bare_electron_affinity_eV": 4.53}, "film": {"formula": "TiS2", "space_group": "P-3m1", "lattice_lengths_A": [3.412, 3.412, 5.724], "face": "(0001)", "cells_in_the_ending": 1, "outer_planes_before_relaxing": "S, Ti at 1.4 Å, S at 2.8 Å", "on_the_relaxed_bare_face": "each element's outermost atom lies at a depth of 0.0 Å for S and 1.4 Å for Ti", "note": "The lattice lengths are the unstrained crystal's, and the bare levels the strained film's.", "hse06_gap_eV": 0.61, "r2scan_rvv10_gap_without_spin_orbit_coupling_eV": 0.12, "spin_orbit_coupling_included": false, "bare_ionisation_energy_eV": 6.2, "bare_electron_affinity_eV": 5.58}, "fit": "4 cells of TiS₂(0001) on 1 of Bi₂O₂Te(112), with [1-100] along [1-10], in 39.1 Å² and 93 atoms; the film is strained by +1.8% and −4.8% in the plane and +1.7% along its normal", "values": {"valence_offset_eV": -0.16, "conduction_offset_eV": 0.36, "work_of_separation_J_per_m2": 0.47, "shortest_distance_across_A": 2.98, "interface_dipole_eV": 1.4, "alignment": "straddling (type I), with the lower conduction edge in Bi₂O₂Te and the higher valence edge in Bi₂O₂Te"}, "standard_errors": {"valence_offset_eV": 0.2, "conduction_offset_eV": 0.2, "interface_dipole_eV": 0.2}, "definitions": {"valence_offset_eV": "The film's valence edge less the substrate's.", "conduction_offset_eV": "The film's conduction edge less the substrate's.", "work_of_separation_J_per_m2": "The energy to part the interface into two relaxed slabs, with the film still strained.", "shortest_distance_across_A": "The shortest distance between an atom of the substrate and one of the film.", "interface_dipole_eV": "How far joining raises the film's levels against the substrate's, from where a common vacuum level puts them.", "standard_errors": "Rough allowances for tied endings, a field in a slab, charge in r²SCAN's bands or a semimetal's gap on the k-mesh. They aren't statistical, and leave out the method's own error."}, "search": ["the learned potential PET-MAD, with D3's dispersion, relaxed 32 placings, and has a work of separation of 0.59 J/m² for this one", "Bi₂O₂Te ends, before relaxing and in one cell of its face, in Bi, O₂Te at 0.8 Å, Bi at 1.6 Å, Bi at 2.6 Å", "TiS₂ ends, before relaxing and in one cell of its face, in S, Ti at 1.4 Å, S at 2.8 Å"], "other_endings": [], "bonding": "shortest distance across 2.98 Å (S–Bi, the film's atom first); contacts within 1.17 times their covalent radii and 0.7 Å of both atoms' shortest: none", "structure": {"cell_A": [[5.628, 0.0, 0.0], [0.0, 6.944, 0.0], [0.0, 0.0, 57.6]], "symbols": "Bi O O Te Bi Bi O O Te Bi Bi O O Te Bi Bi O O Te Bi Bi O O Te Bi Bi O O Te Bi Bi O O Te Bi Bi O O Te Bi Bi O O Te Bi S Ti S S Ti S S Ti S S Ti S S Ti S S Ti S S Ti S S Ti S S Ti S S Ti S S Ti S S Ti S S Ti S S Ti S S Ti S S Ti S", "substrate_atoms": 45, "positions_from_the_learned_potential_A": [[2.81, 0.49, 6.72], [4.14, 5.73, 7.16], [1.48, 5.73, 7.16], [5.62, 2.13, 6.98], [2.81, 4.11, 7.85], [5.63, 6.27, 8.68], [1.43, 4.5, 9.62], [4.2, 4.5, 9.62], [2.81, 1.05, 9.61], [5.63, 2.87, 10.35], [2.81, 5.06, 11.39], [4.22, 3.37, 12.18], [1.41, 3.37, 12.18], [0.0, 6.84, 12.18], [2.81, 1.68, 12.97], [0.0, 3.92, 13.96], [1.41, 2.23, 14.75], [4.22, 2.23, 14.75], [2.81, 5.7, 14.75], [5.63, 0.54, 15.54], [2.81, 2.78, 16.54], [4.22, 1.09, 17.33], [1.41, 1.09, 17.33], [0.0, 4.56, 17.33], [2.81, 6.34, 18.11], [0.0, 1.64, 19.11], [1.41, 6.89, 19.9], [4.22, 6.89, 19.9], [2.81, 3.42, 19.9], [5.63, 5.2, 20.69], [2.81, 0.5, 21.68], [4.22, 5.75, 22.47], [1.41, 5.75, 22.47], [0.0, 2.28, 22.47], [2.82, 4.13, 23.27], [0.01, 6.31, 24.38], [1.44, 4.65, 25.05], [4.2, 4.65, 25.05], [2.82, 1.14, 25.0], [0.01, 2.88, 25.95], [2.82, 5.04, 26.84], [4.15, 3.39, 27.48], [1.49, 3.39, 27.49], [0.0, 0.01, 27.57], [2.82, 1.74, 28.02], [4.54, 3.18, 50.88], [3.63, 1.44, 49.44], [5.53, 1.45, 48.02], [4.65, 3.19, 45.09], [3.74, 1.45, 43.66], [0.01, 1.45, 42.23], [4.65, 3.19, 39.27], [3.74, 1.45, 37.84], [0.01, 1.45, 36.41], [4.74, 3.2, 33.49], [3.87, 1.44, 32.09], [0.11, 1.46, 30.64], [4.54, 6.66, 50.88], [3.63, 4.91, 49.44], [5.53, 4.92, 48.02], [4.65, 6.66, 45.09], [3.74, 4.92, 43.66], [0.01, 4.93, 42.23], [4.65, 6.66, 39.27], [3.74, 4.92, 37.84], [0.01, 4.93, 36.41], [4.76, 6.64, 33.49], [3.89, 4.93, 32.04], [0.13, 4.92, 30.61], [1.73, 4.92, 50.88], [0.81, 3.18, 49.44], [2.71, 3.19, 48.02], [1.84, 4.92, 45.09], [0.92, 3.19, 43.66], [2.82, 3.19, 42.23], [1.84, 4.92, 39.27], [0.92, 3.19, 37.84], [2.82, 3.19, 36.41], [1.96, 4.92, 33.47], [1.03, 3.19, 32.08], [2.93, 3.17, 30.62], [1.73, 1.45, 50.88], [0.81, 6.65, 49.44], [2.71, 6.66, 48.02], [1.84, 1.45, 45.09], [0.92, 6.66, 43.66], [2.82, 6.66, 42.23], [1.84, 1.45, 39.27], [0.92, 6.66, 37.84], [2.82, 6.66, 36.41], [1.94, 1.45, 33.49], [1.04, 6.65, 32.06], [2.93, 6.65, 30.6]], "relaxed_positions_A": [[2.81, 0.49, 6.72], [4.14, 5.73, 7.16], [1.48, 5.73, 7.16], [5.62, 2.13, 6.98], [2.81, 4.11, 7.85], [5.63, 6.27, 8.68], [1.43, 4.5, 9.62], [4.2, 4.5, 9.62], [2.81, 1.05, 9.61], [5.63, 2.87, 10.35], [2.81, 5.06, 11.39], [4.22, 3.37, 12.18], [1.41, 3.37, 12.18], [0.0, 6.84, 12.18], [2.81, 1.68, 12.97], [0.0, 3.92, 13.96], [1.41, 2.23, 14.75], [4.22, 2.23, 14.75], [2.81, 5.7, 14.75], [5.63, 0.54, 15.54], [2.81, 2.78, 16.54], [4.22, 1.09, 17.33], [1.41, 1.09, 17.33], [0.0, 4.56, 17.33], [2.81, 6.34, 18.11], [0.0, 1.64, 19.11], [1.41, 6.89, 19.9], [4.22, 6.89, 19.9], [2.81, 3.42, 19.9], [5.63, 5.2, 20.69], [2.81, 0.5, 21.68], [4.22, 5.75, 22.47], [1.41, 5.75, 22.47], [0.0, 2.28, 22.47], [2.81, 4.12, 23.28], [-0.0, 6.3, 24.33], [1.44, 4.66, 25.05], [4.18, 4.66, 25.05], [2.81, 1.14, 25.03], [-0.0, 2.9, 25.96], [2.81, 5.06, 26.83], [4.14, 3.41, 27.49], [1.48, 3.41, 27.49], [-0.02, 0.05, 27.54], [2.81, 1.77, 28.04], [4.55, 3.18, 50.9], [3.64, 1.44, 49.47], [5.54, 1.45, 48.05], [4.66, 3.19, 45.11], [3.75, 1.45, 43.68], [0.02, 1.45, 42.25], [4.66, 3.19, 39.29], [3.75, 1.45, 37.86], [0.02, 1.45, 36.43], [4.76, 3.19, 33.52], [3.87, 1.44, 32.12], [0.14, 1.46, 30.67], [4.55, 6.65, 50.9], [3.64, 4.91, 49.47], [5.54, 4.92, 48.05], [4.66, 6.66, 45.11], [3.75, 4.92, 43.68], [0.02, 4.92, 42.25], [4.66, 6.66, 39.29], [3.75, 4.92, 37.86], [0.02, 4.92, 36.43], [4.77, 6.65, 33.52], [3.88, 4.94, 32.09], [0.15, 4.93, 30.65], [1.74, 4.92, 50.9], [0.83, 3.18, 49.47], [2.73, 3.18, 48.05], [1.85, 4.92, 45.11], [0.94, 3.19, 43.68], [2.83, 3.19, 42.25], [1.85, 4.92, 39.29], [0.94, 3.19, 37.86], [2.83, 3.19, 36.43], [1.97, 4.92, 33.51], [1.02, 3.2, 32.1], [2.96, 3.18, 30.66], [1.74, 1.45, 50.9], [0.83, 6.65, 49.47], [2.73, 6.66, 48.05], [1.85, 1.45, 45.11], [0.94, 6.66, 43.68], [2.83, 6.66, 42.25], [1.85, 1.45, 39.29], [0.94, 6.66, 37.86], [2.83, 6.66, 36.43], [1.96, 1.45, 33.52], [1.05, 6.66, 32.1], [2.96, 6.65, 30.64]], "largest_force_eV_per_A": 0.062}, "notes_on_the_results": {"warnings": ["Spin–orbit coupling may close or invert Bi₂O₂Te's gap, so its edges may be out by a few tenths of an eV.", "In r²SCAN's narrower gaps the two crystals' bands overlap, so charge that passes between them may make the offsets too small.", "The comparison with measurements had no search of the whole zone, and took every spin–orbit shift from r²SCAN, so it doesn't test how the edges of Bi₂O₂Te are found here."]}, "run_times": ["structure search with the learned potential PET-MAD and D3 (93 atoms): 192 s on 16 vCPUs (Intel Xeon).", "r²SCAN+rVV10 potentials and edges of a bulk crystal in our DFT code, 2 runs (3 to 5 atoms): 5 to 9 s each on 16 vCPUs (Intel Xeon).", "HSE06 band edges of a bulk crystal in our DFT code, 2 runs (3 to 5 atoms): 6 to 12 s each on 16 vCPUs (AMD EPYC, Intel Xeon).", "r²SCAN+rVV10 relaxation of a slab in our DFT code, 3 runs (45 to 93 atoms): 32 to 174 s each on 16 vCPUs (AMD EPYC, Intel Xeon).", "r²SCAN+rVV10 single point of a slab in our DFT code, 3 runs (45 to 93 atoms): 18 to 88 s each on 16 vCPUs (AMD EPYC, Intel Xeon).", "HSE06 band edges of Bi₂O₂Te, at listed points and over the zone, in our DFT code (5 atoms): 12 s on 16 vCPUs (AMD EPYC).", "HSE06 band edges of Bi₂O₂Te over the zone, without and with spin–orbit coupling, each started from r²SCAN, in our DFT code (5 atoms): 234 s on 16 vCPUs (Intel Xeon).", "HSE06 band edges of TiS₂, at listed points and over the zone, in our DFT code (3 atoms): 8 s on 16 vCPUs (AMD EPYC)."]}